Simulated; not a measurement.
{"series": "The size of Ni on a site of Hf in crystals with a gap, at the charge -2", "what_changes": "the host", "about": "These values are gathered from the members' own records, and the series may have further members that aren't given here. A pair of members is compared in the methods that have both. The methods disagree on it if two put it in opposite orders, each by more than any stated margin, and it's otherwise too close to tell if one is within that margin. Signs are counted likewise. A percentage is null where the mean size is within the margin. Agreement between methods doesn't show that they're right.", "quantities": [{"quantity": "the relaxation volume with the Fermi level tied to the valence band's edge, in Å³", "methods_and_checks": ["Plane-wave PAW DFT, from supercells' stresses, with each method on its own lattice. Against measurements, and as a share of their mean size, HSE06 missed the volumes of 12 dopants in Si, Ge, GaAs and diamond by 20% on average, the pressure shifts of 16 levels in Si, Ge, GaAs and InP by 19%, and the traceless dipoles of 6 defects in Si and diamond by 26%, with every clear sign right. Most of those levels' shifts are largely the band's own. No other host was checked, and so no oxide or nitride."], "members": [{"member": "monoclinic HfO2", "HSE06": 1.7, "DD-r²SCAN": 3.4, "r²SCAN": 2.8}, {"member": "zircon-type HfSiO4", "HSE06": 2.8, "DD-r²SCAN": 2.3, "r²SCAN": 2.3}], "agreement": {"margin": 0.7, "all methods": {"on_each_member's_sign": {"agree": 2, "disagree": 0}, "on_each_pair's_order": {"agree": 0, "disagree": 1}}, "DD-r²SCAN against HSE06": {"on_each_member's_sign": {"agree": 2, "disagree": 0}, "on_each_pair's_order": {"agree": 0, "disagree": 1}, "mean_difference": 0.6, "mean_absolute_difference_as_percent_of_the_mean_size": 48.9, "mean_absolute_difference_in_changes_between_members_as_percent_of_their_mean_size": 200.0}, "r²SCAN against HSE06": {"on_each_member's_sign": {"agree": 2, "disagree": 0}, "on_each_pair's_order": {"agree": 0, "disagree": 0, "too_close_to_tell": 1}, "mean_difference": 0.3, "mean_absolute_difference_as_percent_of_the_mean_size": 35.6, "mean_absolute_difference_in_changes_between_members_as_percent_of_their_mean_size": 145.5}}}]}